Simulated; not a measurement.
{"formula": "Y11Au4Al9", "space_group": "Cmmm", "property": "plasma frequency and Fermi velocity", "method": {"name": "r²SCAN", "program": "The DFT code and BoltzTraP2 26.3.1", "known_error": "In our tests on 28 metals, its plasma frequencies missed the measured ones by 13% in the median and were mostly too high, most of all in the magnets Fe and FeSn, at 1.7 and 2.6 times the measured."}, "notes": ["BoltzTraP2 interpolated the bands from 483 irreducible k-points. The sums over the Fermi surface are at 300 K, without spin–orbit coupling. The plasma frequency is Drude's, unscreened. All electrons are taken to have one mean free path λ, which isn't calculated. Correlations that make electrons heavier are left out."], "values": {"plasma_frequency_eV": 2.71, "rms_fermi_velocity_1e5_m_per_s": 3.46, "resistivity_times_mean_free_path_1e-16_ohm_m2": 26.0, "lowest_plasma_frequency_eV": 1.78, "highest_plasma_frequency_eV": 3.94, "resistivity_times_mean_free_path_along_best_axis_1e-16_ohm_m2": 13.1, "resistivity_times_mean_free_path_along_worst_axis_1e-16_ohm_m2": 54.5}, "structure": {"cell": {"a": 14.206, "b": 21.439, "c": 3.645}, "sites": [["Y", "2a", 0, 0, 0], ["Y", "4g", 0.2992, 0, 0], ["Y", "4i", 0, 0.1627, 0], ["Y", "4i", 0, 0.3672, 0], ["Y", "8p", 0.2344, 0.1753, 0], ["Au", "8q", 0.1542, 0.3987, 0.5], ["Al", "2c", 0.5, 0, 0.5], ["Al", "8q", 0.1021, 0.2643, 0.5], ["Al", "8q", 0.143, 0.0706, 0.5]], "relaxed_in": "r²SCAN", "starting_structure": "a guess, made by putting other elements into a known structure and scaling its cell"}, "ground_state": {"method": "r²SCAN", "program": "dft", "energy_above_hull_meV_per_atom": 54, "magnetic_order": "none"}, "notes_on_the_results": {"notes": ["The plasma frequency is 3.94 eV along c, 1.85 along a and 1.78 along b, with a root mean square of 2.71. On their own k-mesh, these sums have 0.55 states per eV and atom at the Fermi level.", "The resistivity times λ is 13.1 × 10⁻¹⁶ Ω m² along c, 47.9 along a and 54.5 along b, with a harmonic mean of 26.0."]}, "run_times": {"this_property": ["r²SCAN single point with band energies, 7 runs (24 atoms, 99 k-points): from 22 s (bands at 78 k-points) to 88 s (bands at 483 k-points) on 16 vCPUs (Intel Xeon), summing to 6.7 min.", "BoltzTraP2, band interpolation and Boltzmann transport, 4 runs (24 atoms, 14 bands): from 3 s (36 irreducible k-points) to 6 s (483 irreducible k-points) on 4 vCPUs (AMD EPYC), summing to 17 s.", "Together these used 1.8 vCPU-hours."]}}